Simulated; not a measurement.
{"series": "Adsorption of O3 on β-Si₃N₄(0001)", "what_changes": "how the surface is ended", "about": "These values are gathered from the members' own records, and the series may have further members that aren't given here. A pair of members is compared in the methods that have both. The methods disagree on it if two put it in opposite orders, each by more than any stated margin, and it's otherwise too close to tell if one is within that margin. Signs are counted likewise. A percentage is null where the mean size is within the margin. Agreement between methods doesn't show that they're right.", "quantities": [{"quantity": "adsorption energy, in eV", "methods_and_checks": ["Plane-wave PAW DFT, with one adsorbate in a periodic slab's cell. A learned potential proposed the poses, r²SCAN+rVV10 relaxed the best, and the other functionals took its lowest structure, which they relaxed again on metals and left as it was elsewhere, so another form may be lower in them. Each value is for the lowest structure found in which the adsorbate stays whole, counted from the clean slab and the free adsorbate, and is negative for binding. A member that reacted in every start, or in effect in its lowest structure, is missing. Reactions weren't searched for and no barrier was calculated, so a member with no remark on a lower product may be only metastable too. Members can also differ in their cell, as each one's coverage shows, and unlike surfaces in their slab's thickness and in how fully they're ended."], "members": [{"member": "bare β-Si₃N₄(0001)", "note": "0.7 per nm²; O bonded to the surface's Si at 1.69 Å; counted from a metastable form of the clean slab; the search also met a lower product of a reaction, at -5.44 eV in r²SCAN+rVV10; its class is unchecked against measurements", "r²SCAN+rVV10": -3.5, "rev-vdW-DF2": -3.05, "RPBE-D3": -2.67, "HSE06-D3": -3.09, "ωB97M-V": -3.16}, {"member": "β-Si₃N₄(0001) with 6.0 Cl and 6.0 NH per nm²", "note": "0.7 per nm²; no bond to the surface; the search also met a lower product of a reaction, at -0.55 eV in r²SCAN+rVV10; its class is unchecked against measurements", "r²SCAN+rVV10": -0.22, "rev-vdW-DF2": -0.16, "RPBE-D3": -0.09, "HSE06-D3": -0.11, "ωB97M-V": -0.17}, {"member": "β-Si₃N₄(0001) with 6.0 F and 6.0 NH per nm²", "note": "0.7 per nm²; hydrogen-bonded; its class is unchecked against measurements; its own record has a doubt", "r²SCAN+rVV10": -0.35, "rev-vdW-DF2": -0.29, "RPBE-D3": -0.24, "HSE06-D3": -0.21}, {"member": "β-Si₃N₄(0001) with 6.0 Si–H and 6.0 NH per nm²", "note": "0.7 per nm²; hydrogen-bonded; the search also met a lower product of a reaction, at -4.46 eV in r²SCAN+rVV10; its class is unchecked against measurements; its own record has a doubt", "r²SCAN+rVV10": -0.51, "rev-vdW-DF2": -0.54, "RPBE-D3": -0.5, "HSE06-D3": -0.21}, {"member": "β-Si₃N₄(0001) with 6.0 NH₂ and 6.0 NH per nm²", "note": "0.7 per nm²; hydrogen-bonded; the search also met a lower product of a reaction, at -1.61 eV in r²SCAN+rVV10; its class is unchecked against measurements; its own record has a doubt", "r²SCAN+rVV10": -0.62, "rev-vdW-DF2": -0.63, "RPBE-D3": -0.62, "HSE06-D3": -0.18}, {"member": "β-Si₃N₄(0001) with 6.0 OH and 6.0 NH per nm²", "note": "0.7 per nm²; no bond to the surface; counted from a metastable form of the clean slab; its class is unchecked against measurements; its own record has a doubt", "r²SCAN+rVV10": -0.39, "rev-vdW-DF2": -0.29, "RPBE-D3": -0.25, "HSE06-D3": -0.25}], "agreement": {"margin": 0.05, "all methods": {"on_each_member's_sign": {"agree": 6, "disagree": 0}, "on_each_pair's_order": {"agree": 9, "disagree": 1, "too_close_to_tell": 5}}, "rev-vdW-DF2 against r²SCAN+rVV10": {"on_each_member's_sign": {"agree": 6, "disagree": 0}, "on_each_pair's_order": {"agree": 14, "disagree": 0, "too_close_to_tell": 1}, "mean_difference": 0.105, "mean_absolute_difference_as_percent_of_the_mean_size": 12.7, "mean_absolute_difference_in_changes_between_members_as_percent_of_their_mean_size": 15.8}, "RPBE-D3 against r²SCAN+rVV10": {"on_each_member's_sign": {"agree": 6, "disagree": 0}, "on_each_pair's_order": {"agree": 14, "disagree": 0, "too_close_to_tell": 1}, "mean_difference": 0.203, "mean_absolute_difference_as_percent_of_the_mean_size": 21.8, "mean_absolute_difference_in_changes_between_members_as_percent_of_their_mean_size": 26.3}, "HSE06-D3 against r²SCAN+rVV10": {"on_each_member's_sign": {"agree": 6, "disagree": 0}, "on_each_pair's_order": {"agree": 9, "disagree": 1, "too_close_to_tell": 5}, "mean_difference": 0.257, "mean_absolute_difference_as_percent_of_the_mean_size": 27.5, "mean_absolute_difference_in_changes_between_members_as_percent_of_their_mean_size": 15.1}, "ωB97M-V against r²SCAN+rVV10": {"on_each_member's_sign": {"agree": 2, "disagree": 0}, "on_each_pair's_order": {"agree": 1, "disagree": 0}, "mean_difference": 0.195, "mean_absolute_difference_as_percent_of_the_mean_size": 10.5, "mean_absolute_difference_in_changes_between_members_as_percent_of_their_mean_size": 8.8}}}]}